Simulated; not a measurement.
{"material": "R-3m B₆As(10-11) on P2/c GdTaO₄(010)", "family": "junctions of semiconductors and insulators", "design": {"substrate": "GdTaO4", "film": "B6As", "fit": 1}, "method": "One abrupt interface between two stoichiometric slabs in vacuum, at 0 K, with the film strained to the substrate. Indices are on the axes of each space group's standard setting. Each crystal was relaxed beforehand in r²SCAN+rVV10 in VASP. The learned potential PET-MAD ranked its faces and endings, and with D3 chose the arrangement, and but for magnetic metals and some other magnets set the film's thinning and inner displacements and each slab's far face, which DFT holds as they are. r²SCAN+rVV10 in our DFT code (PAW, 480 eV, dipole correction) relaxed up to 6 Å on each side of the interface, and the same atoms of each slab alone, for up to three pairs of endings. The values are those of the pair with the highest work of separation less the cost of its two cuts, which is the potential's less what the bare slabs gain in DFT. Band edges are those of the unstrained bulk crystals in HSE06, plus any spin–orbit shift from r²SCAN in VASP, lined up by the atoms' potentials in each slab's middle, and followed to the interface along any field there.", "check_against_measurements": {"summary": "The valence offsets were compared with published measurements on 103 pairs, whatever face was measured, and the conduction offsets on 40, many of them derived from measured gaps. They were 0.91 and 0.93 eV off (root mean square). Half of the valence offsets were within 0.38 eV, but 19 missed by over 1 eV, and the worst by 3.9 eV. Sorted afterwards, those with a face that is said to be made neutral by a partly filled plane, or with a warning of a field, did no better than predicting no change, and those with a gap of over 6 eV were about 1.2 eV off. The work and the dipole are unchecked. About a fifth of the library was added after this comparison: most of its magnets, ordered alloys and semimetals, every crystal of over 24 atoms, and those with Pr, Nd or a noble gas.", "properties": {"valence offset": {"bar": "missed, with a mean error in a change of 0.92 eV, against a bar of 0.35 and 1.76 for predicting no change", "least_change_taken_as_resolved": "0.95 eV"}, "conduction offset": {"bar": "missed, with a mean error in a change of 0.70 eV, against a bar of 0.35 and 1.42 for predicting no change", "least_change_taken_as_resolved": "0.95 eV"}}}, "known_limit": "Where our DFT code holds a lanthanide's 4f shell in the core, it uses pslibrary's PAW files with an added f projector. That projector was set by agreement with VASP, so a repeat in VASP isn't wholly independent.", "warnings": ["The 4f electrons of Gd are held in the core, as for a trivalent atom, by pslibrary's PAW files with an added f projector that was set by agreement with VASP.", "Nothing tests how far the two crystals would react in time, or whether this interface could be grown. Other faces, endings or oxygen contents can give very different values."], "caution": "Some of these results are doubtful; see the notes after them.", "substrate": {"formula": "GdTaO4", "space_group": "P2/c", "lattice_lengths_A": [5.141, 5.462, 5.326], "face": "(010)", "cells_in_the_ending": 1, "outer_planes_before_relaxing": "O₂, Gd at 0.8 Å, Ta at 1.2 Å, O₂ at 1.9 Å", "on_the_relaxed_bare_face": "each element's outermost atom lies at a depth of 0.0 Å for O, 0.9 Å for Gd and 1.1 Å for Ta", "hse06_gap_eV": 5.6, "r2scan_rvv10_gap_without_spin_orbit_coupling_eV": 4.54, "spin_orbit_coupling_included": true, "bare_ionisation_energy_eV": 8.5, "bare_electron_affinity_eV": 2.9}, "film": {"formula": "B6As", "space_group": "R-3m", "lattice_lengths_A": [6.13, 6.13, 11.879], "face": "(10-11)", "cells_in_the_ending": 1, "outer_planes_before_relaxing": "As, B₂ at 0.5 Å, B₂ at 1.1 Å, B₄ at 1.9 Å", "on_the_relaxed_bare_face": "each element's outermost atom lies at a depth of 0.0 Å for As and 0.9 Å for B", "note": "The lattice lengths are the unstrained crystal's, and the bare levels the strained film's.", "hse06_gap_eV": 3.39, "r2scan_rvv10_gap_without_spin_orbit_coupling_eV": 2.84, "spin_orbit_coupling_included": true, "bare_ionisation_energy_eV": 7.41, "bare_electron_affinity_eV": 4.02}, "fit": "2 cells of B₆As(10-11) on 2 of GdTaO₄(010), with [01-1-1] along [001], in 54.4 Å² and 208 atoms; the film is strained by +4.2% and −1.8% in the plane and −0.3% along its normal", "values": {"valence_offset_eV": 2.61, "conduction_offset_eV": 0.4, "work_of_separation_J_per_m2": 1.89, "shortest_distance_across_A": 1.45, "interface_dipole_eV": 1.52, "alignment": "staggered (type II), with the lower conduction edge in GdTaO₄ and the higher valence edge in B₆As"}, "standard_errors": {}, "definitions": {"valence_offset_eV": "The film's valence edge less the substrate's.", "conduction_offset_eV": "The film's conduction edge less the substrate's.", "work_of_separation_J_per_m2": "The energy to part the interface into two relaxed slabs, with the film still strained.", "shortest_distance_across_A": "The shortest distance between an atom of the substrate and one of the film.", "interface_dipole_eV": "How far joining raises the film's levels against the substrate's, from where a common vacuum level puts them."}, "search": ["the learned potential PET-MAD, with D3's dispersion, relaxed 32 placings, and has a work of separation of 1.95 J/m² for this one", "GdTaO₄ ends, before relaxing and in one cell of its face, in O₂, Gd at 0.8 Å, Ta at 1.2 Å, O₂ at 1.9 Å", "B₆As ends, before relaxing and in one cell of its face, in As, B₂ at 0.5 Å, B₂ at 1.1 Å, B₄ at 1.9 Å", "the potential has no spin, and was given Y in place of Gd"], "other_endings": [], "bonding": "shortest distance across 1.45 Å (B–O, the film's atom first); contacts within 1.17 times their covalent radii and 0.7 Å of both atoms' shortest: B–O 5.5 per nm² at 1.45–1.48 Å, As–O 1.8 per nm² at 1.86 Å, B–Gd 3.7 per nm² at 2.57–3.08 Å, As–Ta 1.8 per nm² at 2.63 Å, As–Gd 1.8 per nm² at 3.02 Å", "structure": {"cell_A": [[0.619, 5.29, 0.0], [-10.282, 0.0, 0.0], [0.0, 0.0, 53.76]], "symbols": "O O Gd Ta O O O O Ta Gd O O O O Gd Ta O O O O Ta Gd O O O O Gd Ta O O O O Ta Gd O O O O Gd Ta O O O O Ta Gd O O O O Gd Ta O O O O Ta Gd O O O O Gd Ta O O O O Ta Gd O O O O Gd Ta O O O O Ta Gd O O O O Gd Ta O O O O Ta Gd O O As B B B B B B B B B B B B As As B B B B B B B B B B B B As As B B B B B B B B B B B B As As B B B B B B B B B B B B As As B B B B B B B B B B B B As As B B B B B B B B B B B B As As B B B B B B B B B B B B As As B B B B B B B B B B B B As", "substrate_atoms": 96, "positions_from_the_learned_potential_A": [[-3.09, 5.06, 6.62], [-1.12, 2.88, 6.62], [-4.99, 1.32, 7.58], [-2.11, 3.97, 7.73], [-3.48, 2.73, 8.46], [-0.73, 5.21, 8.47], [-1.09, 2.58, 9.27], [-3.75, 0.06, 9.27], [-2.42, 1.32, 9.96], [-4.68, 3.97, 10.31], [-1.23, 0.51, 11.14], [-3.6, 2.14, 11.14], [-3.29, 4.75, 12.04], [-0.92, 3.18, 12.04], [-4.99, 1.32, 12.86], [-2.11, 3.97, 13.26], [-3.44, 2.69, 13.97], [-0.77, 5.24, 13.97], [-1.08, 2.6, 14.65], [-3.75, 0.04, 14.65], [-2.42, 1.32, 15.36], [-4.68, 3.97, 15.76], [-1.23, 0.54, 16.58], [-3.6, 2.1, 16.58], [-3.29, 4.75, 17.5], [-0.92, 3.18, 17.5], [-4.99, 1.32, 18.32], [-2.11, 3.97, 18.72], [-3.44, 2.69, 19.43], [-0.77, 5.24, 19.43], [-1.08, 2.6, 20.11], [-3.75, 0.04, 20.11], [-2.42, 1.32, 20.83], [-4.68, 3.97, 21.22], [-1.23, 0.54, 22.05], [-3.6, 2.1, 22.05], [-3.27, 4.67, 22.93], [-0.87, 3.23, 22.97], [-4.95, 1.29, 23.67], [-2.06, 3.99, 24.18], [-3.37, 2.65, 24.91], [-0.75, 5.25, 25.07], [-1.05, 2.58, 25.51], [-3.82, 0.13, 25.38], [-2.42, 1.32, 26.34], [-4.6, 3.92, 26.3], [-1.94, 4.97, 27.61], [-3.77, 2.08, 27.57], [-8.23, 5.06, 6.62], [-6.27, 2.88, 6.62], [0.15, 1.32, 7.58], [-7.25, 3.97, 7.73], [-8.62, 2.73, 8.46], [-5.88, 5.21, 8.47], [-6.23, 2.58, 9.27], [-8.89, 0.06, 9.27], [-7.56, 1.32, 9.96], [0.46, 3.97, 10.31], [-6.38, 0.51, 11.14], [-8.74, 2.14, 11.14], [-8.43, 4.75, 12.04], [-6.07, 3.18, 12.04], [-10.13, 1.32, 12.86], [-7.25, 3.97, 13.26], [-8.58, 2.69, 13.97], [-5.91, 5.24, 13.97], [-6.22, 2.6, 14.65], [-8.89, 0.04, 14.65], [-7.56, 1.32, 15.36], [0.46, 3.97, 15.76], [-6.38, 0.54, 16.58], [-8.74, 2.1, 16.58], [-8.43, 4.75, 17.5], [-6.07, 3.18, 17.5], [-10.13, 1.32, 18.32], [-7.25, 3.97, 18.72], [-8.58, 2.69, 19.43], [-5.91, 5.24, 19.43], [-6.22, 2.6, 20.11], [-8.89, 0.04, 20.11], [-7.56, 1.32, 20.83], [0.46, 3.97, 21.22], [-6.38, 0.54, 22.05], [-8.74, 2.1, 22.05], [-8.49, 4.78, 22.98], [-6.11, 3.17, 22.89], [0.12, 1.35, 23.76], [-7.27, 3.94, 24.09], [-8.61, 2.69, 24.92], [-5.97, 5.23, 24.76], [-6.15, 2.54, 25.41], [-8.95, 0.07, 25.66], [-7.54, 1.32, 26.13], [0.34, 4.02, 26.74], [-6.42, 0.37, 27.29], [-8.07, 2.41, 27.57], [-10.01, 0.08, 47.14], [-7.7, 2.23, 46.23], [-6.95, 0.76, 46.18], [-6.02, 2.15, 45.83], [-8.63, 0.82, 45.84], [-8.95, 2.42, 44.98], [-7.15, 3.31, 44.96], [-5.75, 0.55, 44.9], [-6.85, 5.0, 44.88], [-8.58, 0.88, 44.08], [-6.08, 2.13, 44.07], [-7.77, 2.33, 43.61], [-6.94, 0.73, 43.39], [-10.04, 0.15, 42.96], [-8.38, 3.46, 42.06], [-6.66, 0.25, 41.69], [-5.21, 3.92, 41.44], [-9.87, 2.73, 40.97], [-6.86, 4.14, 40.97], [-7.83, 0.43, 40.18], [-6.14, 1.27, 40.18], [-9.54, 1.18, 40.04], [-5.78, 2.99, 40.04], [-6.88, 4.18, 39.25], [-9.89, 2.77, 39.25], [-6.71, 0.35, 38.78], [-5.26, 4.02, 38.53], [-8.37, 3.45, 38.16], [-7.33, 1.47, 37.23], [-0.16, 0.91, 36.85], [-8.98, 4.57, 36.6], [-8.82, 0.74, 36.14], [-5.81, 2.15, 36.14], [-6.16, 3.74, 35.35], [-9.91, 1.93, 35.35], [-7.87, 4.49, 35.2], [-9.56, 3.65, 35.2], [-5.82, 2.19, 34.41], [-8.83, 0.79, 34.41], [-0.21, 1.01, 33.95], [-9.03, 4.68, 33.7], [-7.31, 1.47, 33.32], [-5.64, 4.79, 32.4], [-8.77, 4.19, 32.04], [-7.93, 2.59, 31.77], [-7.15, 4.05, 31.33], [-9.61, 2.81, 31.32], [0.32, 4.38, 30.56], [-8.29, 5.23, 30.55], [-6.81, 2.51, 30.37], [-8.55, 1.66, 30.41], [-9.69, 2.85, 29.58], [-7.22, 4.15, 29.61], [-8.88, 4.33, 29.18], [-8.06, 2.73, 29.0], [-5.53, 4.48, 28.71], [-4.56, 2.72, 47.14], [-2.25, 4.87, 46.23], [-1.5, 3.4, 46.18], [-0.56, 4.79, 45.83], [-3.18, 3.46, 45.84], [-3.5, 5.07, 44.98], [-2.32, 0.66, 44.96], [-0.3, 3.19, 44.9], [-2.02, 2.35, 44.88], [-3.13, 3.53, 44.08], [-0.63, 4.77, 44.07], [-2.32, 4.98, 43.61], [-1.49, 3.38, 43.39], [-4.59, 2.79, 42.96], [-3.55, 0.81, 42.06], [-1.21, 2.89, 41.69], [-0.38, 1.27, 41.44], [-5.04, 0.09, 40.97], [-2.03, 1.49, 40.97], [-2.38, 3.08, 40.18], [-0.69, 3.92, 40.18], [-4.09, 3.83, 40.04], [-0.95, 0.35, 40.04], [-2.04, 1.54, 39.25], [-5.05, 0.13, 39.25], [-1.26, 3.0, 38.78], [-0.42, 1.38, 38.53], [-3.54, 0.81, 38.16], [-1.88, 4.12, 37.23], [-4.99, 3.55, 36.85], [-4.15, 1.93, 36.6], [-3.37, 3.39, 36.14], [-0.36, 4.8, 36.14], [-1.33, 1.09, 35.35], [-4.46, 4.58, 35.35], [-3.03, 1.84, 35.2], [-4.73, 1.01, 35.2], [-0.37, 4.84, 34.41], [-3.38, 3.43, 34.41], [-5.04, 3.66, 33.95], [-4.2, 2.04, 33.7], [-1.87, 4.12, 33.35], [-0.82, 2.14, 32.44], [-3.92, 1.58, 31.98], [-2.47, 5.23, 31.8], [-2.27, 1.39, 31.34], [-4.73, 0.18, 31.29], [-5.05, 1.76, 30.41], [-3.34, 2.56, 30.47], [-1.32, 5.12, 30.48], [-2.99, 4.28, 30.4], [-4.7, 0.18, 29.58], [-2.2, 1.38, 29.64], [-3.82, 1.61, 28.99], [-2.37, 5.25, 29.0], [-0.69, 1.72, 28.38]], "relaxed_positions_A": [[-3.09, 5.06, 6.62], [-1.12, 2.88, 6.62], [-4.99, 1.32, 7.58], [-2.11, 3.97, 7.73], [-3.48, 2.73, 8.46], [-0.73, 5.21, 8.47], [-1.09, 2.58, 9.27], [-3.75, 0.06, 9.27], [-2.42, 1.32, 9.96], [-4.68, 3.97, 10.31], [-1.23, 0.51, 11.14], [-3.6, 2.14, 11.14], [-3.29, 4.75, 12.04], [-0.92, 3.18, 12.04], [-4.99, 1.32, 12.86], [-2.11, 3.97, 13.26], [-3.44, 2.69, 13.97], [-0.77, 5.24, 13.97], [-1.08, 2.6, 14.65], [-3.75, 0.04, 14.65], [-2.42, 1.32, 15.36], [-4.68, 3.97, 15.76], [-1.23, 0.54, 16.58], [-3.6, 2.1, 16.58], [-3.29, 4.75, 17.5], [-0.92, 3.18, 17.5], [-4.99, 1.32, 18.32], [-2.11, 3.97, 18.72], [-3.44, 2.69, 19.43], [-0.77, 5.24, 19.43], [-1.08, 2.6, 20.11], [-3.75, 0.04, 20.11], [-2.42, 1.32, 20.83], [-4.68, 3.97, 21.22], [-1.23, 0.54, 22.05], [-3.6, 2.1, 22.05], [-3.27, 4.67, 22.95], [-0.88, 3.24, 22.99], [-4.94, 1.3, 23.74], [-2.06, 3.99, 24.23], [-3.36, 2.65, 24.94], [-0.77, 5.27, 25.08], [-1.05, 2.6, 25.55], [-3.8, 0.11, 25.42], [-2.38, 1.32, 26.39], [-4.56, 3.93, 26.4], [-2.0, 4.92, 27.66], [-3.82, 2.05, 27.62], [-8.23, 5.06, 6.62], [-6.27, 2.88, 6.62], [0.15, 1.32, 7.58], [-7.25, 3.97, 7.73], [-8.62, 2.73, 8.46], [-5.88, 5.21, 8.47], [-6.23, 2.58, 9.27], [-8.89, 0.06, 9.27], [-7.56, 1.32, 9.96], [0.46, 3.97, 10.31], [-6.38, 0.51, 11.14], [-8.74, 2.14, 11.14], [-8.43, 4.75, 12.04], [-6.07, 3.18, 12.04], [-10.13, 1.32, 12.86], [-7.25, 3.97, 13.26], [-8.58, 2.69, 13.97], [-5.91, 5.24, 13.97], [-6.22, 2.6, 14.65], [-8.89, 0.04, 14.65], [-7.56, 1.32, 15.36], [0.46, 3.97, 15.76], [-6.38, 0.54, 16.58], [-8.74, 2.1, 16.58], [-8.43, 4.75, 17.5], [-6.07, 3.18, 17.5], [-10.13, 1.32, 18.32], [-7.25, 3.97, 18.72], [-8.58, 2.69, 19.43], [-5.91, 5.24, 19.43], [-6.22, 2.6, 20.11], [-8.89, 0.04, 20.11], [-7.56, 1.32, 20.83], [0.46, 3.97, 21.22], [-6.38, 0.54, 22.05], [-8.74, 2.1, 22.05], [-8.46, 4.77, 22.99], [-6.11, 3.18, 22.93], [0.12, 1.35, 23.83], [-7.27, 3.96, 24.15], [-8.58, 2.68, 24.93], [-5.96, 5.27, 24.79], [-6.14, 2.56, 25.48], [-8.93, 0.08, 25.66], [-7.53, 1.34, 26.18], [0.3, 4.11, 26.87], [-6.47, 0.34, 27.36], [-8.08, 2.38, 27.64], [-10.04, 0.07, 47.21], [-7.74, 2.22, 46.31], [-6.98, 0.75, 46.25], [-6.05, 2.14, 45.91], [-8.66, 0.81, 45.91], [-8.98, 2.42, 45.05], [-7.18, 3.3, 45.04], [-5.78, 0.54, 44.97], [-6.89, 4.99, 44.96], [-8.62, 0.88, 44.15], [-6.12, 2.12, 44.15], [-7.8, 2.32, 43.69], [-6.97, 0.73, 43.47], [-10.07, 0.14, 43.04], [-8.41, 3.45, 42.14], [-6.7, 0.24, 41.76], [-5.24, 3.91, 41.51], [-9.91, 2.72, 41.05], [-6.89, 4.13, 41.05], [-7.86, 0.43, 40.25], [-6.17, 1.26, 40.26], [-9.57, 1.18, 40.11], [-5.82, 2.99, 40.11], [-6.91, 4.17, 39.32], [-9.92, 2.77, 39.32], [-6.74, 0.34, 38.86], [-5.29, 4.01, 38.61], [-8.4, 3.44, 38.23], [-7.36, 1.46, 37.3], [-0.19, 0.9, 36.92], [-9.02, 4.57, 36.68], [-8.85, 0.74, 36.21], [-5.84, 2.14, 36.21], [-6.19, 3.73, 35.42], [-9.95, 1.92, 35.42], [-7.9, 4.48, 35.28], [-9.59, 3.65, 35.28], [-5.86, 2.19, 34.49], [-8.87, 0.78, 34.49], [-0.24, 1.0, 34.02], [-9.07, 4.67, 33.77], [-7.34, 1.45, 33.4], [-5.67, 4.77, 32.45], [-8.81, 4.17, 32.11], [-7.96, 2.56, 31.84], [-7.19, 4.03, 31.39], [-9.65, 2.78, 31.39], [0.3, 4.37, 30.62], [-8.33, 5.21, 30.62], [-6.85, 2.48, 30.43], [-8.59, 1.63, 30.47], [-9.71, 2.83, 29.66], [-7.28, 4.11, 29.68], [-8.92, 4.33, 29.2], [-8.09, 2.7, 29.06], [-5.58, 4.47, 28.79], [-4.59, 2.72, 47.21], [-2.29, 4.87, 46.31], [-1.53, 3.39, 46.25], [-0.6, 4.78, 45.91], [-3.21, 3.46, 45.91], [-3.53, 5.06, 45.05], [-2.35, 0.65, 45.04], [-0.33, 3.19, 44.97], [-2.05, 2.35, 44.96], [-3.17, 3.52, 44.15], [-0.67, 4.76, 44.15], [-2.35, 4.97, 43.69], [-1.52, 3.37, 43.47], [-4.62, 2.78, 43.04], [-3.58, 0.81, 42.14], [-1.25, 2.88, 41.76], [-0.41, 1.26, 41.51], [-5.07, 0.08, 41.05], [-2.06, 1.48, 41.05], [-2.41, 3.07, 40.25], [-0.72, 3.91, 40.26], [-4.12, 3.82, 40.11], [-0.99, 0.34, 40.11], [-2.08, 1.53, 39.32], [-5.09, 0.12, 39.32], [-1.29, 2.99, 38.86], [-0.46, 1.37, 38.61], [-3.57, 0.8, 38.23], [-1.91, 4.11, 37.3], [-5.02, 3.54, 36.92], [-4.19, 1.92, 36.68], [-3.4, 3.38, 36.21], [-0.39, 4.79, 36.21], [-1.36, 1.09, 35.42], [-4.5, 4.57, 35.42], [-3.07, 1.84, 35.28], [-4.76, 1.0, 35.28], [-0.4, 4.83, 34.49], [-3.41, 3.42, 34.49], [-5.07, 3.65, 34.02], [-4.23, 2.03, 33.77], [-1.9, 4.1, 33.42], [-0.86, 2.12, 32.5], [-3.94, 1.55, 32.06], [-2.5, 5.21, 31.86], [-2.31, 1.37, 31.4], [-4.77, 0.16, 31.34], [-5.08, 1.74, 30.47], [-3.37, 2.54, 30.51], [-1.34, 5.1, 30.53], [-3.01, 4.26, 30.45], [-4.72, 0.17, 29.63], [-2.22, 1.36, 29.69], [-3.85, 1.59, 29.02], [-2.39, 5.23, 29.04], [-0.74, 1.73, 28.4]], "largest_force_eV_per_A": 0.038}, "notes_on_the_results": {"warnings": ["Alone, the slab of B₆As has states deep in its gap, as a face that isn't fully reconstructed does. Its bare levels, the dipole and the work may therefore be far from a real surface's, and so may the line-up where the crystals hardly bond.", "The joined cell has next to no gap in r²SCAN, so the offsets depend on how the states there are filled.", "The joined cell has rearranged, moving an atom of O in GdTaO₄ by 1.7 Å, and another search could end elsewhere."]}, "run_times": ["structure search with the learned potential PET-MAD and D3 (208 atoms): 680 s on 16 vCPUs (AMD EPYC).", "r²SCAN+rVV10 potentials and edges of a bulk crystal in our DFT code (12 atoms): 5 s on 16 vCPUs (AMD EPYC).", "HSE06 band edges of a bulk crystal in our DFT code (12 atoms): 31 s on 16 vCPUs (AMD EPYC).", "r²SCAN+rVV10 potentials and edges of a bulk crystal in our DFT code (14 atoms): 6 s on 16 vCPUs (AMD EPYC).", "HSE06 band edges of a bulk crystal in our DFT code (14 atoms): 7 s on 16 vCPUs (AMD EPYC).", "r²SCAN+rVV10 relaxation of a slab in our DFT code, 3 runs (96 to 208 atoms): 251 to 3,853 s each on 16 vCPUs (AMD EPYC, Intel Xeon).", "r²SCAN+rVV10 single point of a slab in our DFT code, 2 runs (96 to 208 atoms): 350 to 971 s each on 16 vCPUs (Intel Xeon).", "r²SCAN+rVV10 relaxation of a slab in our DFT code (112 atoms): 224 s on 16 vCPUs (Intel Xeon).", "r²SCAN+rVV10 single point of a slab in our DFT code (112 atoms): 49 s on 16 vCPUs (Intel Xeon)."]}